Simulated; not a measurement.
{"formula": "La(SeO3)2", "space_group": "P2_1/c", "property": "band gap", "method": {"name": "HSE06, without phonons or spin–orbit coupling", "program": "dft", "known_error": "We have no test on such magnets, and in our tests on 44 magnetic insulators of 3d metals HSE06 missed the measured gap by 0.7 eV on average."}, "notes": ["Whether the gap is direct is judged in the zone of the magnetic cell, which is twice as large as the crystal's primitive cell and folds its bands.", "The remaining notes are on the crystal's structure and ground state.", "r²SCAN can choose the wrong magnetic order, or give one to a crystal that really has none."], "caution": "The crystal's structure or ground state is in some doubt; see the notes after the results.", "values": {"band_gap_eV": 1.53, "gap_type": "indirect", "least_direct_gap_eV": 1.57, "sizes_of_the_largest_moments_within_atomic_spheres_μB": {"O": 0.19}}, "structure": {"cell": {"a": 7.302, "b": 11.333, "c": 9.109, "beta": 128.75}, "sites": [["La", "4e", 0.2468, 0.0931, 0.4922], ["Se", "4e", 0.183, 0.7053, 0.9218], ["Se", "4e", 0.2698, 0.0895, 0.0812], ["O", "4e", 0.0068, 0.6003, 0.9142], ["O", "4e", 0.0283, 0.7634, 0.1905], ["O", "4e", 0.1227, 0.0895, 0.1659], ["O", "4e", 0.3881, 0.6065, 0.9642], ["O", "4e", 0.4277, 0.2134, 0.1546], ["O", "4e", 0.4629, 0.5209, 0.6773]], "relaxed_in": "r²SCAN", "starting_structure": "a guess, made by putting other elements into another crystal's structure, and relaxing or resizing it with learned potentials"}, "ground_state": {"method": "r²SCAN", "program": "dft", "energy_above_hull_meV_per_atom": 95, "band_gap_eV": 0.69, "magnetic_order": "antiferromagnetic"}, "notes_on_the_results": {"notes": ["The remaining notes are on the crystal's structure and ground state.", "Learned potentials relaxed some other structures of this formula and put them higher, and DFT didn't calculate them, so one may still be lower."]}, "run_times": {"this_property": ["HSE06 single point with band energies (72 atoms, 4 k-points, bands at 2 k-points, spin-polarised): 2.4 min on 32 vCPUs (Intel Xeon)."]}}